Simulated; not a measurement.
{"series": "Ta clusters on Al(111)", "what_changes": "the number of atoms", "about": "These values are gathered from the members' own records, and the series may have further members that aren't given here. A pair of members is compared in the methods that have both. The methods disagree on it if two put it in opposite orders, each by more than any stated margin, and it's otherwise too close to tell if one is within that margin. Signs are counted likewise. A percentage is null where the mean size is within the margin. Agreement between methods doesn't show that they're right.", "quantities": [{"quantity": "binding of the last atom, against a lone adatom, in eV", "methods_and_checks": ["Slab DFT in our DFT code, on the lowest flat and heaped clusters that a search with learned potentials and DFT found. Each semilocal method relaxed those, and any hybrid's or VASP's values are single points. A positive binding is a gain. One that breaks or much stretches a bond of the slab counts as reacted, and is used only where no other was found, or where most clusters react. A cluster is heaped if an atom sits on top of others, or stands over 1.2 Å above one and clearly further from the slab, so an upright one counts. Any other is called flat, and can be tilted, puckered or even three-dimensional. Either may be a saddle. This method missed our own marks against measurements. In r²SCAN+rVV10, dimers' binding on metals had a median error of 47% (0.09 eV; always guessing the measured median gives 34%), too strong in 6 of 14, with the right sign in 10 of 11 changes over 0.1 eV. Lone atoms' binding, nearly all on metals, had a median error of 26% (0.53 eV; always guessing the measured median gives 15%), too strong in 21 of 26, with the right sign in 48 of 62 changes over 0.1 eV. Whether the flat cluster of six is the lower gave the observed wetting in 50 of 59 pairs, and wrongly said 'wets' in 9 and 'does not wet' in 0, while guessing that metals alone are wetted gets 50. No nitride, silica or passivated face was among these. The search can miss a form's lowest cluster, and the slab, its mesh or a sheet's cell can be too small. A search of twice the effort from another seed, on 25 random pairs whose surface mostly stays intact, ended over 0.1 eV lower for 8 of 129 structures and as much higher for 1 (by at most 1.2 eV, or 11% of that one's binding against free atoms). It found 6 forms that the first hadn't, and missed 3. With a denser mesh (and a metal one layer thicker) or a wider sheet, the binding per atom of 12 clusters of four against free atoms moved by at most 0.09 eV (2%). Heaped less flat moved by at most 0.11 eV (10% of its mean size), but for one case whose new search missed the lowest heap, by 2.0 eV."], "members": [{"member": "2 atoms", "note": "Its own record lists doubts.", "r²SCAN+rVV10": 2.63, "RPBE": 2.42, "PBEsol": 2.66}, {"member": "3 atoms", "note": "Its own record lists doubts.", "r²SCAN+rVV10": 2.84, "RPBE": 2.48, "PBEsol": 2.69}, {"member": "4 atoms", "note": "A reacted structure lies 0.4 eV lower in r²SCAN+rVV10. Its own record lists doubts.", "r²SCAN+rVV10": 2.07, "RPBE": 1.81, "PBEsol": 2.03}, {"member": "5 atoms", "note": "A reacted structure lies 3.0 eV lower in r²SCAN+rVV10. Its own record lists doubts.", "r²SCAN+rVV10": 2.39, "PBEsol": 2.31}, {"member": "6 atoms", "note": "A reacted structure lies 5.9 eV lower in r²SCAN+rVV10. Its own record lists doubts.", "r²SCAN+rVV10": 2.49}], "agreement": {"margin": 0.05, "all methods": {"on_each_member's_sign": {"agree": 4, "disagree": 0}, "on_each_pair's_order": {"agree": 5, "disagree": 0, "too_close_to_tell": 1}}, "PBEsol against r²SCAN+rVV10": {"on_each_member's_sign": {"agree": 4, "disagree": 0}, "on_each_pair's_order": {"agree": 5, "disagree": 0, "too_close_to_tell": 1}, "mean_difference": -0.06, "mean_absolute_difference_as_percent_of_the_mean_size": 3.0, "mean_absolute_difference_in_changes_between_members_as_percent_of_their_mean_size": 22.7}, "RPBE against r²SCAN+rVV10": {"on_each_member's_sign": {"agree": 3, "disagree": 0}, "on_each_pair's_order": {"agree": 3, "disagree": 0}, "mean_difference": -0.277, "mean_absolute_difference_as_percent_of_the_mean_size": 11.0, "mean_absolute_difference_in_changes_between_members_as_percent_of_their_mean_size": 19.5}}}, {"quantity": "energy per atom over the bulk metal, in eV", "methods_and_checks": ["Slab DFT in our DFT code, on the lowest flat and heaped clusters that a search with learned potentials and DFT found. Each semilocal method relaxed those, and any hybrid's or VASP's values are single points. A positive binding is a gain. One that breaks or much stretches a bond of the slab counts as reacted, and is used only where no other was found, or where most clusters react. A cluster is heaped if an atom sits on top of others, or stands over 1.2 Å above one and clearly further from the slab, so an upright one counts. Any other is called flat, and can be tilted, puckered or even three-dimensional. Either may be a saddle. This method missed our own marks against measurements. In r²SCAN+rVV10, dimers' binding on metals had a median error of 47% (0.09 eV; always guessing the measured median gives 34%), too strong in 6 of 14, with the right sign in 10 of 11 changes over 0.1 eV. Lone atoms' binding, nearly all on metals, had a median error of 26% (0.53 eV; always guessing the measured median gives 15%), too strong in 21 of 26, with the right sign in 48 of 62 changes over 0.1 eV. Whether the flat cluster of six is the lower gave the observed wetting in 50 of 59 pairs, and wrongly said 'wets' in 9 and 'does not wet' in 0, while guessing that metals alone are wetted gets 50. No nitride, silica or passivated face was among these. The search can miss a form's lowest cluster, and the slab, its mesh or a sheet's cell can be too small. A search of twice the effort from another seed, on 25 random pairs whose surface mostly stays intact, ended over 0.1 eV lower for 8 of 129 structures and as much higher for 1 (by at most 1.2 eV, or 11% of that one's binding against free atoms). It found 6 forms that the first hadn't, and missed 3. With a denser mesh (and a metal one layer thicker) or a wider sheet, the binding per atom of 12 clusters of four against free atoms moved by at most 0.09 eV (2%). Heaped less flat moved by at most 0.11 eV (10% of its mean size), but for one case whose new search missed the lowest heap, by 2.0 eV."], "members": [{"member": "2 atoms", "note": "Its own record lists doubts.", "r²SCAN+rVV10": 2.69, "RPBE": 2.25, "PBEsol": 2.51}, {"member": "3 atoms", "note": "Its own record lists doubts.", "r²SCAN+rVV10": 2.19, "RPBE": 1.82, "PBEsol": 2.05}, {"member": "4 atoms", "note": "A reacted structure lies 0.4 eV lower in r²SCAN+rVV10. Its own record lists doubts.", "r²SCAN+rVV10": 2.12, "RPBE": 1.78, "PBEsol": 1.99}, {"member": "5 atoms", "note": "A reacted structure lies 3.0 eV lower in r²SCAN+rVV10. Its own record lists doubts.", "r²SCAN+rVV10": 2.02, "PBEsol": 1.9}, {"member": "6 atoms", "note": "A reacted structure lies 5.9 eV lower in r²SCAN+rVV10. Its own record lists doubts.", "r²SCAN+rVV10": 1.94}], "agreement": {"margin": 0.04, "all methods": {"on_each_member's_sign": {"agree": 4, "disagree": 0}, "on_each_pair's_order": {"agree": 5, "disagree": 0, "too_close_to_tell": 1}}, "PBEsol against r²SCAN+rVV10": {"on_each_member's_sign": {"agree": 4, "disagree": 0}, "on_each_pair's_order": {"agree": 6, "disagree": 0}, "mean_difference": -0.143, "mean_absolute_difference_as_percent_of_the_mean_size": 6.3, "mean_absolute_difference_in_changes_between_members_as_percent_of_their_mean_size": 9.1}, "RPBE against r²SCAN+rVV10": {"on_each_member's_sign": {"agree": 3, "disagree": 0}, "on_each_pair's_order": {"agree": 2, "disagree": 0, "too_close_to_tell": 1}, "mean_difference": -0.383, "mean_absolute_difference_as_percent_of_the_mean_size": 16.4, "mean_absolute_difference_in_changes_between_members_as_percent_of_their_mean_size": 17.5}}}, {"quantity": "heaped less flat, for the whole cluster (positive if flat is lower), in eV", "methods_and_checks": ["Slab DFT in our DFT code, on the lowest flat and heaped clusters that a search with learned potentials and DFT found. Each semilocal method relaxed those, and any hybrid's or VASP's values are single points. A positive binding is a gain. One that breaks or much stretches a bond of the slab counts as reacted, and is used only where no other was found, or where most clusters react. A cluster is heaped if an atom sits on top of others, or stands over 1.2 Å above one and clearly further from the slab, so an upright one counts. Any other is called flat, and can be tilted, puckered or even three-dimensional. Either may be a saddle. This method missed our own marks against measurements. In r²SCAN+rVV10, dimers' binding on metals had a median error of 47% (0.09 eV; always guessing the measured median gives 34%), too strong in 6 of 14, with the right sign in 10 of 11 changes over 0.1 eV. Lone atoms' binding, nearly all on metals, had a median error of 26% (0.53 eV; always guessing the measured median gives 15%), too strong in 21 of 26, with the right sign in 48 of 62 changes over 0.1 eV. Whether the flat cluster of six is the lower gave the observed wetting in 50 of 59 pairs, and wrongly said 'wets' in 9 and 'does not wet' in 0, while guessing that metals alone are wetted gets 50. No nitride, silica or passivated face was among these. The search can miss a form's lowest cluster, and the slab, its mesh or a sheet's cell can be too small. A search of twice the effort from another seed, on 25 random pairs whose surface mostly stays intact, ended over 0.1 eV lower for 8 of 129 structures and as much higher for 1 (by at most 1.2 eV, or 11% of that one's binding against free atoms). It found 6 forms that the first hadn't, and missed 3. With a denser mesh (and a metal one layer thicker) or a wider sheet, the binding per atom of 12 clusters of four against free atoms moved by at most 0.09 eV (2%). Heaped less flat moved by at most 0.11 eV (10% of its mean size), but for one case whose new search missed the lowest heap, by 2.0 eV."], "members": [{"member": "4 atoms", "note": "A reacted structure lies 0.4 eV lower in r²SCAN+rVV10. Its own record lists doubts.", "r²SCAN+rVV10": 0.9, "RPBE": 0.74, "PBEsol": 0.95, "r²SCAN+rVV10 in VASP": 0.91}, {"member": "5 atoms", "note": "A reacted structure lies 3.0 eV lower in r²SCAN+rVV10. Its own record lists doubts.", "r²SCAN+rVV10": 0.05, "PBEsol": 0.03}, {"member": "6 atoms", "note": "A reacted structure lies 5.9 eV lower in r²SCAN+rVV10. Its own record lists doubts.", "r²SCAN+rVV10": -0.07}], "agreement": {"margin": 0.05, "all methods": {"on_each_member's_sign": {"agree": 1, "disagree": 0, "too_close_to_tell": 1}, "on_each_pair's_order": {"agree": 1, "disagree": 0}}, "PBEsol against r²SCAN+rVV10": {"on_each_member's_sign": {"agree": 1, "disagree": 0, "too_close_to_tell": 1}, "on_each_pair's_order": {"agree": 1, "disagree": 0}, "mean_difference": 0.015, "mean_absolute_difference_as_percent_of_the_mean_size": 7.4, "mean_absolute_difference_in_changes_between_members_as_percent_of_their_mean_size": 8.2}}}]}